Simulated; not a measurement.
{"material": "Pm-3m FeCo(110) on P-6m2 InSe(0001)", "family": "metals on semiconductors and insulators", "design": {"substrate": "InSe P-6m2", "film": "FeCo", "fit": 1}, "method": "One abrupt interface between two stoichiometric slabs in vacuum, at 0 K, with the film strained to the substrate. Indices are on the axes of each space group's standard setting. Each crystal was relaxed beforehand in r²SCAN+rVV10 in VASP. The learned potential PET-MAD ranked its faces and endings, and with D3 chose the arrangement, and but for magnetic metals and some other magnets set the film's thinning and inner displacements and each slab's far face, which DFT holds as they are. r²SCAN+rVV10 in our DFT code (PAW, 480 eV, dipole correction) relaxed up to 6 Å on each side of the interface, and the same atoms of each slab alone, for up to three pairs of endings. The values are those of the pair with the highest work of separation less the cost of its two cuts, which is the potential's less what the bare slabs gain in DFT. Band edges are those of the unstrained bulk crystals in HSE06, plus any spin–orbit shift from r²SCAN in VASP, lined up by the atoms' potentials in each slab's middle, and followed to the interface along any field there.", "check_against_measurements": {"summary": "The barriers were compared with published measurements on 249 pairs, whatever face was measured and with a pair's two barriers related by its measured gap, and were 0.45 eV off for electrons and 0.53 for holes (root mean square), with the largest misses on wide gaps. Their differences between two substrates under one metal beat predicting none, though for electrons only narrowly without the gaps of over 5 eV, but those between two metals on one substrate didn't: they were 0.44 eV off against 0.38, though 70% of those measured at 0.2 eV or more had the right sign. The works were compared with those of 62 pairs, mostly from liquid drops on ceramics or glass and then raised by 28% (the median by which the solid metals' calculated surface energies exceed their liquids' measured surface tensions), and were 0.76 J/m² too high on average, most of all on nitrides, SiC and diamond, and their differences were worse than predicting none (1.04 against 0.54 J/m²). The dipole is unchecked. Where two metals' barriers were calculated to differ by 0.65 eV or more, the measured difference was typically a third of that, so a ranking of metals is the calculation's, and may not hold in real contacts. The 25 electron barriers that were calculated at 0.6 eV or less, with 1.5 eV or more for holes, were 0.5 eV too low on average. About a fifth of the library was added after this comparison: most of its magnets, ordered alloys and semimetals, every crystal of over 24 atoms, and those with Pr, Nd or a noble gas. Eleven electron barriers with those metals, seven of them Cr's, were then 0.77 eV off, or 0.43 without Cr on BN, which was 2.2 eV too low. Three more were stopped unfinished.", "properties": {"electron barrier": {"bar": "missed, with an error in a change of substrate of 0.63 eV, against a bar of 0.40 and 1.31 for predicting no change", "least_change_taken_as_resolved": "0.65 eV"}, "hole barrier": {"bar": "missed, with an error in a change of substrate of 0.80 eV, against a bar of 0.40 and 1.71 for predicting no change", "least_change_taken_as_resolved": "0.8 eV"}}, "failed": {"a barrier's change between two metals on one substrate": "an error of 0.44 eV, against a bar of 0.40 and 0.38 for predicting no change", "work of separation": "an error in a change of 1.04 J/m², against a bar of 0.45 and 0.54 for predicting no change"}}, "known_limit": "Against measurements of liquid metals on crystals with a gap, this method's works of separation did worse than predicting no change. They are those of ideal, clean faces, and can be many times the measured ones, above all on diamond, SiC and nitrides.", "warnings": ["Nothing tests how far the two crystals would react in time, or whether this interface could be grown. Other faces, endings or oxygen contents can give very different values."], "caution": "Some of these results are doubtful; see the notes after them.", "substrate": {"formula": "InSe", "space_group": "P-6m2", "lattice_lengths_A": [4.026, 4.026, 16.891], "face": "(0001)", "cells_in_the_ending": 1, "outer_planes_before_relaxing": "Se, In at 1.3 Å", "on_the_relaxed_bare_face": "each element's outermost atom lies at a depth of 0.0 Å for Se and 1.3 Å for In", "hse06_gap_eV": 1.1, "r2scan_rvv10_gap_without_spin_orbit_coupling_eV": 0.79, "spin_orbit_coupling_included": true, "bare_ionisation_energy_eV": 5.66, "bare_electron_affinity_eV": 4.56}, "film": {"formula": "FeCo", "space_group": "Pm-3m", "lattice_lengths_A": [2.828, 2.828, 2.828], "face": "(110)", "cells_in_the_ending": 1, "outer_planes_before_relaxing": "FeCo, FeCo at 2.0 Å", "on_the_relaxed_bare_face": "each element's outermost atom lies at a depth of 0.0 Å for Fe and 0.1 Å for Co", "note": "The lattice lengths are the unstrained crystal's, and the bare levels the strained film's.", "bare_work_function_eV": 5.02}, "fit": "5 cells of FeCo(110) on 4 of InSe(0001), with [1-10] along [11-20], in 56.1 Å² and 124 atoms; the film is strained by +0.7% and −1.4% in the plane and +0.4% along its normal", "values": {"electron_barrier_eV": 0.58, "hole_barrier_eV": 0.53, "work_of_separation_J_per_m2": 1.11, "shortest_distance_across_A": 2.33, "interface_dipole_eV": -0.12}, "standard_errors": {}, "definitions": {"electron_barrier_eV": "The substrate's conduction edge less the Fermi level.", "hole_barrier_eV": "The Fermi level less the substrate's valence edge.", "work_of_separation_J_per_m2": "The energy to part the interface into two relaxed slabs, with the film still strained.", "shortest_distance_across_A": "The shortest distance between an atom of the substrate and one of the film.", "interface_dipole_eV": "How far joining raises the film's levels against the substrate's, from where a common vacuum level puts them."}, "search": ["the learned potential PET-MAD, with D3's dispersion, relaxed 32 placings, and has a work of separation of 1.26 J/m² for this one", "InSe ends, before relaxing and in one cell of its face, in Se, In at 1.3 Å", "FeCo ends, before relaxing and in one cell of its face, in FeCo, FeCo at 2.0 Å", "the potential has no spin, and was given Cr in place of Fe and Ni in place of Co", "in the search, ferromagnetic FeCo kept its bulk's structure throughout"], "other_endings": [], "bonding": "shortest distance across 2.33 Å (Fe–Se, the film's atom first); contacts within 1.17 times their covalent radii and 0.7 Å of both atoms' shortest: Fe–Se 12.5 per nm² at 2.33–2.94 Å, Co–Se 8.9 per nm² at 2.40–2.76 Å", "structure": {"cell_A": [[4.026, 0.0, 0.0], [0.0, 13.946, 0.0], [0.0, 0.0, 56.0]], "symbols": "Se In In Se Se In In Se Se In In Se Se In In Se Se In In Se Se In In Se Se In In Se Se In In Se Se In In Se Se In In Se Se In In Se Se In In Se Se In In Se Se In In Se Se In In Se Se In In Se Fe Co Fe Co Fe Co Fe Co Fe Co Fe Co Fe Co Fe Co Fe Co Fe Co Fe Co Fe Co Fe Co Fe Co Fe Co Fe Co Fe Co Fe Co Fe Co Fe Co Fe Co Fe Co Fe Co Fe Co Fe Co Fe Co Fe Co Fe Co Fe Co Fe Co", "substrate_atoms": 64, "positions_from_the_learned_potential_A": [[0.0, 0.01, 6.51], [0.0, 2.33, 7.78], [0.0, 2.32, 10.57], [0.0, 0.0, 11.83], [2.01, 1.16, 14.96], [0.0, 0.0, 16.22], [0.0, 0.0, 19.01], [2.01, 1.16, 20.28], [0.0, 0.0, 23.4], [0.0, 2.32, 24.67], [0.0, 2.32, 27.46], [0.0, 0.0, 28.73], [2.01, 1.16, 31.85], [0.04, 13.93, 33.24], [2.6, 13.56, 35.87], [0.49, 1.15, 37.57], [2.02, 3.49, 6.51], [2.02, 5.82, 7.78], [2.01, 5.81, 10.57], [2.01, 3.49, 11.83], [0.0, 4.65, 14.96], [2.01, 3.49, 16.22], [2.01, 3.49, 19.01], [0.0, 4.65, 20.28], [2.01, 3.49, 23.4], [2.01, 5.81, 24.67], [2.01, 5.81, 27.46], [2.01, 3.49, 28.73], [0.0, 4.65, 31.85], [2.02, 3.44, 33.07], [1.28, 4.37, 35.63], [3.24, 4.09, 37.6], [0.0, 6.98, 6.51], [0.0, 9.3, 7.78], [0.0, 9.3, 10.57], [0.0, 6.97, 11.83], [2.01, 8.14, 14.96], [0.0, 6.97, 16.22], [0.0, 6.97, 19.01], [2.01, 8.14, 20.28], [0.0, 6.97, 23.4], [0.0, 9.3, 24.67], [0.0, 9.3, 27.46], [0.0, 6.97, 28.73], [2.01, 8.14, 31.85], [0.04, 6.96, 33.15], [2.35, 7.1, 35.5], [0.34, 7.07, 37.64], [2.02, 10.47, 6.51], [2.02, 12.79, 7.78], [2.01, 12.78, 10.57], [2.01, 10.46, 11.83], [0.0, 11.62, 14.96], [2.01, 10.46, 16.22], [2.01, 10.46, 19.01], [0.0, 11.62, 20.28], [2.01, 10.46, 23.4], [2.01, 12.78, 24.67], [2.01, 12.78, 27.46], [2.01, 10.46, 28.73], [0.0, 11.62, 31.85], [2.01, 10.49, 33.11], [1.97, 9.9, 35.87], [3.98, 11.24, 37.06], [1.81, 13.89, 49.49], [3.82, 1.34, 49.49], [3.82, 13.89, 47.49], [1.81, 1.34, 47.49], [1.81, 13.89, 45.48], [3.82, 1.34, 45.48], [3.82, 13.89, 43.47], [1.81, 1.34, 43.47], [1.81, 13.89, 41.46], [3.82, 1.34, 41.46], [3.82, 13.89, 39.46], [1.81, 1.34, 39.46], [1.81, 2.73, 49.49], [3.82, 4.13, 49.49], [3.82, 2.73, 47.49], [1.81, 4.13, 47.49], [1.81, 2.73, 45.48], [3.82, 4.13, 45.48], [3.82, 2.73, 43.47], [1.81, 4.13, 43.47], [1.81, 2.73, 41.46], [3.82, 4.13, 41.46], [3.82, 2.73, 39.46], [1.81, 4.13, 39.46], [1.81, 5.52, 49.49], [3.82, 6.91, 49.49], [3.82, 5.52, 47.49], [1.81, 6.91, 47.49], [1.81, 5.52, 45.48], [3.82, 6.91, 45.48], [3.82, 5.52, 43.47], [1.81, 6.91, 43.47], [1.81, 5.52, 41.46], [3.82, 6.91, 41.46], [3.82, 5.52, 39.46], [1.81, 6.91, 39.46], [1.81, 8.31, 49.49], [3.82, 9.7, 49.49], [3.82, 8.31, 47.49], [1.81, 9.7, 47.49], [1.81, 8.31, 45.48], [3.82, 9.7, 45.48], [3.82, 8.31, 43.47], [1.81, 9.7, 43.47], [1.81, 8.31, 41.46], [3.82, 9.7, 41.46], [3.82, 8.31, 39.46], [1.81, 9.7, 39.46], [1.81, 11.1, 49.49], [3.82, 12.49, 49.49], [3.82, 11.1, 47.49], [1.81, 12.49, 47.49], [1.81, 11.1, 45.48], [3.82, 12.49, 45.48], [3.82, 11.1, 43.47], [1.81, 12.49, 43.47], [1.81, 11.1, 41.46], [3.82, 12.49, 41.46], [3.82, 11.1, 39.46], [1.81, 12.49, 39.46]], "relaxed_positions_A": [[0.0, 0.01, 6.51], [0.0, 2.33, 7.78], [0.0, 2.32, 10.57], [0.0, 0.0, 11.83], [2.01, 1.16, 14.96], [0.0, 0.0, 16.22], [0.0, 0.0, 19.01], [2.01, 1.16, 20.28], [0.0, 0.0, 23.4], [0.0, 2.32, 24.67], [0.0, 2.32, 27.46], [0.0, 0.0, 28.73], [2.01, 1.16, 31.85], [0.0, 13.93, 33.1], [4.14, 13.43, 35.94], [2.13, 0.17, 37.69], [2.02, 3.49, 6.51], [2.02, 5.82, 7.78], [2.01, 5.81, 10.57], [2.01, 3.49, 11.83], [0.0, 4.65, 14.96], [2.01, 3.49, 16.22], [2.01, 3.49, 19.01], [0.0, 4.65, 20.28], [2.01, 3.49, 23.4], [2.01, 5.81, 24.67], [2.01, 5.81, 27.46], [2.01, 3.49, 28.73], [0.0, 4.65, 31.85], [2.01, 3.49, 33.11], [1.86, 4.25, 35.79], [3.87, 3.67, 37.47], [0.0, 6.98, 6.51], [0.0, 9.3, 7.78], [0.0, 9.3, 10.57], [0.0, 6.97, 11.83], [2.01, 8.14, 14.96], [0.0, 6.97, 16.22], [0.0, 6.97, 19.01], [2.01, 8.14, 20.28], [0.0, 6.97, 23.4], [0.0, 9.3, 24.67], [0.0, 9.3, 27.46], [0.0, 6.97, 28.73], [2.01, 8.14, 31.85], [0.04, 6.99, 33.21], [2.35, 7.03, 35.64], [0.28, 7.18, 37.77], [2.02, 10.47, 6.51], [2.02, 12.79, 7.78], [2.01, 12.78, 10.57], [2.01, 10.46, 11.83], [0.0, 11.62, 14.96], [2.01, 10.46, 16.22], [2.01, 10.46, 19.01], [0.0, 11.62, 20.28], [2.01, 10.46, 23.4], [2.01, 12.78, 24.67], [2.01, 12.78, 27.46], [2.01, 10.46, 28.73], [0.0, 11.62, 31.85], [2.01, 10.48, 33.08], [2.07, 9.81, 35.76], [4.1, 10.98, 37.08], [2.39, 13.99, 49.62], [4.41, 1.44, 49.62], [4.41, 13.99, 47.62], [2.39, 1.44, 47.62], [2.39, 13.99, 45.61], [4.41, 1.44, 45.61], [4.4, 13.99, 43.62], [2.39, 1.44, 43.62], [2.39, 13.98, 41.62], [4.4, 1.42, 41.63], [4.38, 13.97, 39.58], [2.4, 1.42, 39.72], [2.39, 2.83, 49.62], [4.41, 4.23, 49.62], [4.41, 2.83, 47.62], [2.39, 4.23, 47.62], [2.39, 2.83, 45.61], [4.41, 4.23, 45.61], [4.4, 2.84, 43.61], [2.39, 4.23, 43.61], [2.39, 2.83, 41.62], [4.41, 4.22, 41.6], [4.41, 2.76, 39.61], [2.39, 4.17, 39.67], [2.39, 5.62, 49.62], [4.41, 7.02, 49.62], [4.41, 5.62, 47.62], [2.39, 7.02, 47.62], [2.39, 5.62, 45.61], [4.41, 7.02, 45.61], [4.4, 5.62, 43.59], [2.39, 7.01, 43.6], [2.39, 5.63, 41.54], [4.4, 7.01, 41.57], [4.41, 5.5, 39.5], [2.37, 7.04, 39.57], [2.39, 8.41, 49.62], [4.41, 9.8, 49.62], [4.41, 8.41, 47.62], [2.39, 9.8, 47.62], [2.39, 8.41, 45.61], [4.41, 9.8, 45.61], [4.4, 8.4, 43.6], [2.39, 9.8, 43.62], [2.39, 8.41, 41.58], [4.4, 9.83, 41.63], [4.39, 8.54, 39.65], [2.36, 9.86, 39.71], [2.39, 11.2, 49.62], [4.41, 12.59, 49.62], [4.41, 11.2, 47.62], [2.39, 12.59, 47.62], [2.39, 11.2, 45.61], [4.41, 12.59, 45.61], [4.4, 11.2, 43.62], [2.39, 12.59, 43.62], [2.38, 11.21, 41.61], [4.4, 12.59, 41.61], [4.37, 11.22, 39.54], [2.38, 12.62, 39.67]], "largest_force_eV_per_A": 0.042}, "notes_on_the_results": {"warnings": ["The joined cell has rearranged, moving an atom of Se in InSe by 2.1 Å, and another search could end elsewhere."]}, "run_times": ["structure search with the learned potential PET-MAD and D3 (124 atoms): 215 s on 16 vCPUs (AMD EPYC).", "r²SCAN+rVV10 potentials and edges of a bulk crystal in our DFT code (8 atoms): 7 s on 16 vCPUs (AMD EPYC).", "HSE06 band edges of a bulk crystal in our DFT code (8 atoms): 10 s on 16 vCPUs (AMD EPYC).", "r²SCAN+rVV10 relaxation of a slab in our DFT code, 5 runs (60 to 124 atoms): 71 to 4,085 s each on 16 vCPUs (AMD EPYC).", "r²SCAN+rVV10 single point of a slab in our DFT code (124 atoms): 328 s on 60 vCPUs (AMD EPYC).", "r²SCAN+rVV10 single point of a slab in our DFT code, 2 runs (60 to 64 atoms): 53 to 95 s each on 16 vCPUs (AMD EPYC)."]}